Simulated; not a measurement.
{"title": "F dissolved in Ru, between its sites and at its vacancies", "series": ["F in elemental metals, at vacancies", "F in elemental metals, between the sites", "Light impurities in Ru, at vacancies", "Light impurities in Ru, between the sites"], "method": "Plane-wave PAW DFT in VASP 6.6.1, in a neutral periodic cell of the ideal crystal, of fixed size, with no spin–orbit coupling. The supercells have no spin, though PBEsol tested the guest's main structures for a moment. The learned potentials PET-OMat-S 1.0 and PET-MAD-S 1.6 proposed structures and shaped the optimiser's steps, and give none of the values. r²SCAN relaxed them with quicker settings: a coarse 3×3×2 k-mesh, a smearing of 0.2 eV, a cutoff of 400 eV, and softer PAW datasets, some with fewer semicore shells. Those also gave the guest's force constants, by central differences with the host held still. Its final energies are single points at 500 eV, with the recommended or harder datasets, on a 6×6×5 mesh in the coarse mesh's density (Harris's energy), extrapolated from a smearing of 0.1 eV to none. For those each structure was given any symmetry that it had within 0.1 Å, and stretched to those datasets' lattice, which was relaxed at 800 eV. r²SCAN+rVV10, PBEsol and RPBE gave single points at those structures on the coarse mesh, stretched to each one's own lattice (for r²SCAN+rVV10 only to first order, by the pressure), and take r²SCAN's correction for the mesh and its force constants. Each relaxed its own gases and elements.", "search": "Each potential relaxed the guest from starts all over the crystal and within 2.8 Å of each vacancy, and shook the lowest forms. r²SCAN screened the unlike low ones by single points, and relaxed the likeliest. A lower form can be missed, and the guest meets no other defect or guest. Twenty random cases were searched again, harder and from another seed but with the same potentials. They gave no lower interstitial, and one trap that was 0.04 eV lower. ", "definitions": "A solution energy is that of putting one guest atom in the crystal, in the lowest form found, and is positive where that costs energy. It's static unless it has the zero-point energies, of the guest and the gas alone. At a vacancy the guest may take the empty site or lie beside it, and the removed atom joins the host. A binding energy is that gained when an interstitial guest meets a vacancy that is already there. A solubility is the guests per host atom in equilibrium with 1 bar of each named gas, for an ideal gas and guests that don't meet. Above about −2 it only says how far the guest's activity must fall for the solution to be dilute, and any compound that the guest forms with the host would cap it. Values at a temperature count the guest's own harmonic vibrations and its equivalent places, but not the host's vibrations, expansion, melting or changes of phase, which can be worth a decade or two. A relaxation volume is the defect's swelling of the crystal at a fixed shape: the rise in the cell's pressure times its volume, over the bulk modulus for an even scaling of the perfect crystal. A free crystal's can differ much where the crystal is anisotropic or its atoms shift under pressure, and a small one even in sign. The strain energy is roughly what the even swelling would release, and hasn't been taken off.", "known_errors": "We found no sound measurement for this sort of guest and host, so these values are unchecked. In tests, a still finer mesh moved solution and binding energies by up to 0.07 eV (6%) in eight cases, harder datasets at 600 eV by up to 0.04 eV (1%) in six, and a self-consistent density moved five solution energies by up to 0.03 eV (1%). Seventeen metals' vacancies were within 3% of a second program's. The fine mesh's own correction can be 0.6 eV (20 to 60%), so the other methods, which borrow it, aren't wholly independent. The cell's size wasn't tested. Relaxation volumes come from the coarse mesh, and were up to 12% off for five interstitials, and probably about 20% for copper's vacancy, though one doubtful test gave 50%.", "host": {"name": "Ru", "structure": "hexagonal close-packed", "space_group": "P6_3/mmc (194)", "r²SCAN lattice constants, Å": [2.708, 2.708, 4.268], "r²SCAN bulk modulus, under a uniform stretch with no relaxation, GPa": 339, "supercell": "96 sites, about 11 Å or more from their images"}, "forms": {"as an interstitial": {"solution energy, eV": {"from F₂ gas": {"static": {"r²SCAN": 3.12, "r²SCAN+rVV10": 3.14, "PBEsol": 3.6, "RPBE": 3.61}, "with zero-point energies": {"r²SCAN": 3.19, "r²SCAN+rVV10": 3.2, "PBEsol": 3.67, "RPBE": 3.68}}, "from HF, leaving H₂": {"static": {"r²SCAN": 5.94, "r²SCAN+rVV10": 5.96, "PBEsol": 6.4, "RPBE": 6.3}, "with zero-point energies": {"r²SCAN": 5.93, "r²SCAN+rVV10": 5.94, "PBEsol": 6.39, "RPBE": 6.29}}}, "agreement": "r²SCAN, r²SCAN+rVV10, PBEsol and RPBE put the static solution energy from F₂ gas from 3.12 to 3.61 eV, a spread of 16% of r²SCAN's value.", "log₁₀ of the solubility in this form": {"under F₂": {"100 °C": {"r²SCAN": -47.2, "r²SCAN+rVV10": -47.5, "PBEsol": -53.7, "RPBE": -53.9}, "400 °C": {"r²SCAN": -28.2, "r²SCAN+rVV10": -28.3, "PBEsol": -31.8, "RPBE": -31.9}, "800 °C": {"r²SCAN": -19.3, "r²SCAN+rVV10": -19.4, "PBEsol": -21.6, "RPBE": -21.6}}, "under HF and H₂": {"100 °C": {"r²SCAN": -84.6, "r²SCAN+rVV10": -84.8, "PBEsol": -90.8, "RPBE": -89.6}, "400 °C": {"r²SCAN": -49.1, "r²SCAN+rVV10": -49.2, "PBEsol": -52.5, "RPBE": -51.8}, "800 °C": {"r²SCAN": -32.5, "r²SCAN+rVV10": -32.6, "PBEsol": -34.7, "RPBE": -34.2}}}, "r²SCAN's lowest form": {"form": "The guest lies 1.48 Å from the nearest site, which is one of Ru.", "guest's nearest atoms' distances, Å": {"Ru": [1.93, 1.98, 1.98, 1.98]}, "guest's Bader charge, e": -0.69, "guest's Bader volume, Å³": 6.7, "quanta of the guest's vibrations, meV": [60, 60, 77], "relaxation volume, Å³": 13.5, "strain energy of the fixed cell, eV": 0.15, "atoms around the guest (x y z from it, Å)": "Ru 0.00 0.00 -1.93; Ru 1.57 -0.91 0.79; Ru -1.57 -0.91 0.79; Ru 0.00 1.82 0.79; Ru 0.00 0.00 2.79; Ru 2.70 -0.01 -1.51; Ru -2.70 -0.01 -1.51; Ru -1.34 2.35 -1.51; Ru 1.34 2.35 -1.51; Ru 1.36 -2.33 -1.51; Ru -1.36 -2.33 -1.51; Ru 2.69 1.55 0.65; Ru -2.69 1.55 0.65; Ru 0.00 -3.11 0.65"}}, "at a vacancy": {"lone vacancy's formation energy, eV": {"r²SCAN": 2.8, "r²SCAN+rVV10": 2.97, "PBEsol": 3.03, "RPBE": 2.64}, "solution energy, with the making of the vacancy, eV": {"from F₂ gas": {"static": {"r²SCAN": 1.67, "r²SCAN+rVV10": 1.71, "PBEsol": 2.1, "RPBE": 2.07}, "with zero-point energies": {"r²SCAN": 1.69, "r²SCAN+rVV10": 1.73, "PBEsol": 2.12, "RPBE": 2.09}}, "from HF, leaving H₂": {"static": {"r²SCAN": 4.5, "r²SCAN+rVV10": 4.53, "PBEsol": 4.9, "RPBE": 4.77}, "with zero-point energies": {"r²SCAN": 4.43, "r²SCAN+rVV10": 4.47, "PBEsol": 4.83, "RPBE": 4.71}}}, "binding energy, eV": {"static": {"r²SCAN": 4.25, "r²SCAN+rVV10": 4.39, "PBEsol": 4.53, "RPBE": 4.17}, "with zero-point energies": {"r²SCAN": 4.3, "r²SCAN+rVV10": 4.44, "PBEsol": 4.58, "RPBE": 4.22}}, "agreement": "r²SCAN, r²SCAN+rVV10, PBEsol and RPBE put the static binding energy from 4.17 to 4.53 eV, a spread of 8% of r²SCAN's value.", "log₁₀ of the vacancies per host atom that would trap half of the guests": {"100 °C": {"r²SCAN": -58.4, "r²SCAN+rVV10": -60.4, "PBEsol": -62.3, "RPBE": -57.5}, "400 °C": {"r²SCAN": -32.8, "r²SCAN+rVV10": -33.9, "PBEsol": -34.9, "RPBE": -32.2}, "800 °C": {"r²SCAN": -20.9, "r²SCAN+rVV10": -21.6, "PBEsol": -22.2, "RPBE": -20.5}}, "log₁₀ of the solubility in this form, with vacancies in equilibrium": {"under F₂": {"100 °C": {"r²SCAN": -26.6, "r²SCAN+rVV10": -27.1, "PBEsol": -32.4, "RPBE": -32.0}, "400 °C": {"r²SCAN": -16.4, "r²SCAN+rVV10": -16.7, "PBEsol": -19.6, "RPBE": -19.4}, "800 °C": {"r²SCAN": -11.6, "r²SCAN+rVV10": -11.8, "PBEsol": -13.6, "RPBE": -13.5}}, "under HF and H₂": {"100 °C": {"r²SCAN": -64.0, "r²SCAN+rVV10": -64.5, "PBEsol": -69.5, "RPBE": -67.7}, "400 °C": {"r²SCAN": -37.3, "r²SCAN+rVV10": -37.5, "PBEsol": -40.3, "RPBE": -39.3}, "800 °C": {"r²SCAN": -24.8, "r²SCAN+rVV10": -25.0, "PBEsol": -26.7, "RPBE": -26.1}}}, "in r²SCAN": {"form": "The guest lies 0.72 Å from the nearest site, which is one of Ru. Site with no atom of its own within 0.7 Å: Ru (0.7 Å from the guest).", "guest's nearest atoms' distances, Å": {"Ru": [2.15, 2.15, 2.15]}, "guest's Bader charge, e": -0.68, "guest's Bader volume, Å³": 8.8, "quanta of the guest's vibrations, meV": [30, 30, 37], "relaxation volume, Å³": 0.2, "strain energy of the fixed cell, eV": 0.0, "atoms around the guest (x y z from it, Å)": "Ru 1.40 -0.81 1.42; Ru -1.40 -0.81 1.42; Ru 0.00 1.62 1.42; Ru 2.75 0.00 -0.74; Ru -2.75 0.00 -0.74; Ru -1.37 2.38 -0.74; Ru 1.37 2.38 -0.74; Ru 1.38 -2.38 -0.74; Ru -1.38 -2.38 -0.74; Ru 1.33 -0.77 -2.85; Ru -1.33 -0.77 -2.85; Ru 0.00 1.54 -2.85; Ru 2.70 1.56 1.40; Ru -2.70 1.56 1.40; Ru 0.00 -3.12 1.40"}}}, "run_times": ["a perfect crystal, relaxed in r²SCAN in VASP, 3 runs (2 atoms): 57 to 216 s each on 32 vCPUs (AMD EPYC, Intel Xeon).", "a perfect crystal, relaxed in PBEsol in VASP, 2 runs (2 atoms): 61 to 92 s each on 32 vCPUs (AMD EPYC).", "a perfect crystal, relaxed in RPBE in VASP, 2 runs (2 atoms): 104 to 131 s each on 32 vCPUs (AMD EPYC).", "a perfect crystal, relaxed in r²SCAN+rVV10 in VASP, 2 runs (2 atoms): 146 to 169 s each on 32 vCPUs (AMD EPYC, Intel Xeon).", "a reference gas, relaxed in r²SCAN in VASP, with its vibrations, 3 runs (2 atoms): 197 to 355 s each on 16 vCPUs (AMD EPYC, Intel Xeon).", "a reference gas, relaxed in PBEsol in VASP, with its vibrations, 3 runs (2 atoms): 142 to 195 s each on 16 vCPUs (AMD EPYC, Intel Xeon).", "a reference gas, relaxed in RPBE in VASP, with its vibrations, 3 runs (2 atoms): 90 to 153 s each on 16 vCPUs (AMD EPYC).", "a reference gas, relaxed in r²SCAN+rVV10 in VASP, with its vibrations, 3 runs (2 atoms): 550 to 829 s each on 16 vCPUs (AMD EPYC).", "single points in r²SCAN and r²SCAN+rVV10 in VASP, with Bader charges by critic2, and r²SCAN's levels on the fine mesh, 6 runs (95 to 97 atoms): 4,371 to 15,025 s each on 32 vCPUs (AMD EPYC, Intel Xeon).", "a PBEsol single point in VASP, on the coarse mesh, 6 runs (95 to 97 atoms): 1,315 to 3,658 s each on 16 vCPUs (AMD EPYC, Intel Xeon).", "a RPBE single point in VASP, on the coarse mesh, 6 runs (95 to 97 atoms): 1,699 to 4,024 s each on 16 vCPUs (AMD EPYC, Intel Xeon).", "a search for forms and paths with the learned potential PET-OMat-S 1.0, which only proposes structures (97 atoms): 595 s on 8 vCPUs (AMD EPYC).", "a search for forms and paths with the learned potential PET-MAD-S 1.6, which only proposes structures (97 atoms): 1,088 s on 8 vCPUs (AMD EPYC).", "the choice of the next runs, with any further paths from the learned potential PET-OMat-S 1.0, 3 runs: 2 to 27 s each on 4 vCPUs (AMD EPYC, Intel Xeon).", "a r²SCAN single point in VASP, to screen a proposed structure, 12 runs (96 to 97 atoms): 767 to 1,823 s each on 16 vCPUs (AMD EPYC, Intel Xeon).", "a r²SCAN relaxation in VASP, with the guest's force constants, 4 runs (96 to 97 atoms): 3,876 to 18,532 s each on 32 vCPUs (AMD EPYC, Intel Xeon).", "a r²SCAN search for a saddle in VASP, with the guest's force constants and a descent to its ends, 2 runs (97 atoms): 5,842 to 6,241 s each on 32 vCPUs (AMD EPYC).", "PBEsol single points in VASP, with and without spin, 3 runs (96 to 97 atoms): 2,992 to 4,881 s each on 16 vCPUs (AMD EPYC, Intel Xeon).", "a search for single sites' forms with the learned potential PET-MAD-S 1.6, which only proposes structures (95 atoms): 190 s on 4 vCPUs (AMD EPYC).", "a search for single sites' forms with the learned potential PET-OMat-S 1.0, which only proposes structures (95 atoms): 109 s on 4 vCPUs (AMD EPYC).", "a r²SCAN relaxation in VASP (95 atoms): 1,667 s on 32 vCPUs (AMD EPYC).", "a search for the guest's forms at a vacancy with the learned potential PET-OMat-S 1.0, which only proposes structures (96 atoms): 164 s on 8 vCPUs (AMD EPYC).", "a search for the guest's forms at a vacancy with the learned potential PET-MAD-S 1.6, which only proposes structures (96 atoms): 321 s on 8 vCPUs (AMD EPYC)."]}